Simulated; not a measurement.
{"property": "local vibrational modes of a defect", "host": "β-Ga₂O₃", "formula": "Ga2O3", "defect": "Be on a site of Ga paired with Fe on a site of Ga", "symbol": "Be_Ga–Fe_Ga", "charge": "+1", "space_group_of_the_host": "C2/m", "series": ["Local modes of Be on a site of Ga paired with another defect, in β-Ga₂O₃", "Local modes of Be_Ga–Fe_Ga in β-Ga₂O₃, by charge", "Local modes of Be_Ga–Fe_Ga(+1) across hosts"], "method": "Every value is calculated by DFT, and not measured, in the plane-wave PAW program VASP 6.6.1, and is in the meta-GGA r²SCAN unless it's under another method's name. The cell has 80 sites, on the lattice of r²SCAN in our DFT code, with one mean-value k-point, a cutoff of 500 eV and the PAW files Be, Fe_pv, Ga_d_GW and O_GW_new. Its charge has a uniform background, and its forces no correction for that. Each run began with a rough one in PBEsol, from neutral atoms, whose mismatch in charge can set off a BRMIX warning there. The form and spin that it starts from were the lowest at this charge in HSE06, in a search of many sites, shapes and spins in our DFT code, on an earlier build, in which this charge is stable for some Fermi levels. That leaves out states whose carrier spreads into the host's bands. Such a search misses a lower form in about 4% of cases. r²SCAN relaxed that start, and moved the light atom (Be#1) by ±0.02 Å along three axes. The other force constants began as the perfect supercell's in r²SCAN, with guessed springs for new bonds. Those that a local mode needs were then calculated, by further moves along it, until at least 95% of it lay along calculated moves. That analysis is by our own code. To compare methods, the screened hybrid HSE06 and the GGAs PBEsol and RPBE were each set to relax the defect in that cell, and to move it there along the highest of those modes, up to three (only the highest of a degenerate set), allowing for a small change in their shape. All keep that one lattice. Each method's own would change its values. There is no dispersion term, spin–orbit coupling, temperature or zero-point expansion of the lattice.", "lab_check": "For modes of heavier atoms, r²SCAN passed a check against 45 measured lines in semiconductors, with none in an oxide. It found no mode for one. Its harmonic values of the rest were 2.0% off on average and 9% at worst, and its changes between defects in one host were 8% off, with the right sign in 269 of the 270 that were over 3%. HSE06 was about 2% off, and PBEsol and RPBE 3 to 4% too low. Over both H and heavier atoms, 45 isotope shifts were 4.6% off. Most of the measured lines were read in abstracts, reviews and tables, and no mode in a gap of the host's bands was among them.", "known_error": "In 95 defects in oxides, nitrides and other crystals with wide gaps, a cell of about twice this size changed local modes by 0.5% on average and 2.6% at most, but for one that relaxed otherwise. A 2×2×2 k-mesh changed those of about 120 defects by 0.2% on average and 3% at most. Harder PAW files at 950 eV changed 115 defects' modes by 0.5% on average and 7% at most. Moving every atom changed three defects' by at most 0.2%. A mode near a band's edge can count as local in one cell and not in another, and one can be missed if it's weakly localised, above all in a gap, or if it lies mostly on a displaced neighbour. Under 1,000 cm⁻¹ HSE06's values, which come from its forces, are now and then rough. ", "definitions": "A local mode here lies outside the perfect crystal's phonon bands (over 1% above their top, or in a gap and 2.5% clear of them), and has at least 30% of its kinetic energy on the light atoms and their neighbours. The defect's other atoms may have modes of their own, which are given apart, and only where they were calculated and lie over 2% above the bands. The point group is that of the atoms within about 3 Å of the defect, to 0.05 Å. Modes that it makes degenerate are given as one, at their mean, since the cell's shape and its k-points can split them, and can lower the point group too. Wavenumbers are harmonic unless they're called anharmonic, and are for each element's commonest isotope. Whether a mode shows in infrared absorption or Raman scattering isn't calculated. A light atom's force constants and own wavenumbers are with every other atom held, along its three principal axes, and aren't lines of a spectrum. Its quartiles are those of the wavenumbers among which its kinetic energy along that axis is shared once all atoms move. Inside the host's bands these are rough, since they rest mostly on the perfect crystal's force constants, and are no sharp lines. A small v is a vacancy.", "structure_in_r²SCAN": {"shape": "One Be lies 0.50 Å from a 4-fold site of Ga, with 3 O at 1.57 to 1.61 Å. One Fe lies on a 6-fold site of Ga, with 6 O at 1.70 to 2.03 Å. Those two atoms are 3.74 Å apart.", "point_group": "C1", "atoms_Å": {"Be#1": "0.000 0.000 0.000", "O#2": "0.781 -1.349 -0.188", "O#3": "0.801 1.344 -0.153", "O#4": "-1.380 0.008 0.830", "Fe#5": "-0.260 1.493 -3.417", "O#6": "-0.552 0.194 -2.361"}, "largest_force_left_eV/Å": 0.006}, "electrons_in_r²SCAN": {"net_spin_μB": 3, "moments_in_the_atoms'_spheres_μB": {"Fe#5": 2.35, "O#6": 0.36}, "least_gap_within_one_spin_at_the_k_point_eV": 1.14, "energies_of_other_net_spins_above_it_unrelaxed_eV": {"1 μB": 0.76, "5 μB": 1.33}}, "top_of_the_host's_phonon_bands_in_r²SCAN": "809 cm⁻¹, from the force constants of a perfect cell of 170 sites. Those lack the long-range field of the longest longitudinal optical waves, which may lie higher, or in a gap. Without that field a gap among the optical bands can also close, and a mode in it then isn't listed.", "local_modes": [{"r²SCAN_wavenumber_cm⁻¹": 913, "degeneracy": 1, "lies": "13% above the host's phonon bands", "shares_of_its_kinetic_energy": {"Be#1": 0.69, "O#2": 0.14, "O#3": 0.13}, "moves_for_a_longest_of_1": {"Be#1": "-0.02 1.00 0.03", "O#2": "0.07 -0.32 -0.05", "O#3": "-0.07 -0.31 0.04", "O#4": "0.01 -0.06 -0.01"}, "changes_of_bonds_with_those_moves": {"Be#1–O#2": 1.19, "Be#1–O#3": -1.15}, "by_method_cm⁻¹": {"r²SCAN": 913, "HSE06": 932, "PBEsol": 906, "RPBE": 917}, "methods'_range_as_%_of_their_mean": 2.8}, {"r²SCAN_wavenumber_cm⁻¹": 857, "degeneracy": 1, "lies": "6% above the host's phonon bands, but so near them that the longest longitudinal optical waves, which the cell lacks, may reach it", "shares_of_its_kinetic_energy": {"Be#1": 0.58, "O#3": 0.09, "O#4": 0.09, "O#2": 0.07}, "moves_for_a_longest_of_1": {"Be#1": "0.94 0.02 -0.33", "O#2": "-0.17 0.20 0.04", "O#3": "-0.19 -0.22 0.03", "O#4": "-0.26 0.00 0.13"}, "changes_of_bonds_with_those_moves": {"Be#1–O#2": -0.76, "Be#1–O#3": -0.81, "Be#1–O#4": 1.27}, "by_method_cm⁻¹": {"r²SCAN": 857, "HSE06": 877, "PBEsol": 847, "RPBE": 859}, "methods'_range_as_%_of_their_mean": 3.5}], "light_atoms_in_r²SCAN": [{"atom": "Be#1", "neighbours_Å": {"O#2": 1.57, "O#3": 1.572, "O#4": 1.611}, "principal_axes": [{"axis": "-0.03 1.00 0.04", "force_constant_eV/Å²": 21.6, "own_wavenumber_cm⁻¹": 807, "quartiles_cm⁻¹": [550, 910, 910]}, {"axis": "0.95 0.04 -0.32", "force_constant_eV/Å²": 18.2, "own_wavenumber_cm⁻¹": 742, "quartiles_cm⁻¹": [520, 860, 860]}, {"axis": "-0.32 0.03 -0.95", "force_constant_eV/Å²": 5.23, "own_wavenumber_cm⁻¹": 397, "quartiles_cm⁻¹": [310, 360, 470]}]}], "bonds_by_method_Å": {"mean from Be#1 to O#2, O#3 and O#4": {"r²SCAN": 1.584, "HSE06": 1.58, "PBEsol": 1.59, "RPBE": 1.587}}, "host_crystal": {"primitive_cell_Å": ["0.0000 3.0398 0.0000", "-1.3888 0.0000 5.6410", "6.1283 -1.5199 0.0022"], "supercell_matrices": {"80 sites": [[-1, 1, -1], [2, 0, -1], [-3, -1, -1]]}}, "run_times": ["r²SCAN relaxation, force constants and local modes, in VASP, in the small cell (80 atoms): 7,064 s on 16 vCPUs (AMD EPYC).", "HSE06 relaxation and displacements, in VASP, in the small cell (80 atoms): 31,110 s on 32 vCPUs (AMD EPYC).", "PBEsol relaxation and displacements, in VASP, in the small cell (80 atoms): 1,342 s on 16 vCPUs (AMD EPYC).", "RPBE relaxation and displacements, in VASP, in the small cell (80 atoms): 1,614 s on 16 vCPUs (AMD EPYC).", "r²SCAN single point at another spin, in VASP, in the small cell, 2 runs (80 atoms): 312 to 319 s each on 16 vCPUs (Intel Xeon)."]}